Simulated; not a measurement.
{"series": "Paramagnetic pairs with Y on a site of Ti in anatase TiO₂, at the charge -1", "what_changes": "its partner (a small v is a vacancy)", "about": "These values are gathered from the members' own records, and the series may have further members that aren't given here. A pair of members is compared in the methods that have both. The methods disagree on it if two put it in opposite orders, each by more than any stated margin, and it's otherwise too close to tell if one is within that margin. Signs are counted likewise. A percentage is null where the mean size is within the margin. Agreement between methods doesn't show that they're right.", "quantities": [{"quantity": "the principal hyperfine coupling of ¹⁷O, for the shell and along the axis where it's largest in HSE06, in MHz", "methods_and_checks": ["These are calculated by DFT in VASP, in HSE06, a dielectric-dependent PBE0, r²SCAN and PBEsol, all at HSE06's static structure, with no spin–orbit coupling. Even in the hybrids, a small isotropic part can be off by tens of per cent or more for that reason, as each record's tests on radicals show. Each cell has one k-point. For the same spin density a coupling goes as 1/S. Against measured couplings, HSE06's median error in size was 7% for nuclei other than transition-metal guests' own, which passed our check, and 39% for those, which missed it: d³ and d⁵ ions were too small, and the d⁷ and d⁸ ions of Co, Ni and Cu too large."], "members": [{"member": "Al_Ti, S = 1/2", "note": "never the lowest charge", "HSE06": -313.0, "DD-PBE0": -298.0, "r²SCAN": -351.0, "PBEsol": -239.0}, {"member": "N_O, S = 1/2", "note": "never the lowest charge", "HSE06": -25.5, "DD-PBE0": -25.6, "r²SCAN": -29.3, "PBEsol": -26.8}, {"member": "Y_Ti, S = 1/2", "HSE06": -310.0, "DD-PBE0": -296.0, "r²SCAN": -350.0, "PBEsol": -242.0}], "agreement": {"margin": 1.0, "all methods": {"on_each_member's_sign": {"agree": 3, "disagree": 0}, "on_each_pair's_order": {"agree": 2, "disagree": 1}}, "DD-PBE0 against HSE06": {"on_each_member's_sign": {"agree": 3, "disagree": 0}, "on_each_pair's_order": {"agree": 3, "disagree": 0}, "mean_difference": 9.63, "mean_absolute_difference_as_percent_of_the_mean_size": 4.5, "mean_absolute_difference_in_changes_between_members_as_percent_of_their_mean_size": 5.3}, "r²SCAN against HSE06": {"on_each_member's_sign": {"agree": 3, "disagree": 0}, "on_each_pair's_order": {"agree": 2, "disagree": 0, "too_close_to_tell": 1}, "mean_difference": -27.3, "mean_absolute_difference_as_percent_of_the_mean_size": 12.6, "mean_absolute_difference_in_changes_between_members_as_percent_of_their_mean_size": 12.6}, "PBEsol against HSE06": {"on_each_member's_sign": {"agree": 3, "disagree": 0}, "on_each_pair's_order": {"agree": 2, "disagree": 1}, "mean_difference": 46.9, "mean_absolute_difference_as_percent_of_the_mean_size": 22.1, "mean_absolute_difference_in_changes_between_members_as_percent_of_their_mean_size": 26.2}}}, {"quantity": "the principal hyperfine coupling of ⁴⁷Ti, for the shell and along the axis where it's largest in HSE06, in MHz", "methods_and_checks": ["These are calculated by DFT in VASP, in HSE06, a dielectric-dependent PBE0, r²SCAN and PBEsol, all at HSE06's static structure, with no spin–orbit coupling. Even in the hybrids, a small isotropic part can be off by tens of per cent or more for that reason, as each record's tests on radicals show. Each cell has one k-point. For the same spin density a coupling goes as 1/S. Against measured couplings, HSE06's median error in size was 7% for nuclei other than transition-metal guests' own, which passed our check, and 39% for those, which missed it: d³ and d⁵ ions were too small, and the d⁷ and d⁸ ions of Co, Ni and Cu too large."], "members": [{"member": "Al_Ti, S = 1/2", "note": "never the lowest charge", "HSE06": 3.0, "DD-PBE0": 2.77, "r²SCAN": 4.23, "PBEsol": 2.62}, {"member": "N_O, S = 1/2", "note": "never the lowest charge", "HSE06": 5.28, "DD-PBE0": 4.93, "r²SCAN": 7.96, "PBEsol": 4.4}, {"member": "Y_Ti, S = 1/2", "HSE06": 3.88, "DD-PBE0": 3.58, "r²SCAN": 5.64, "PBEsol": 3.3}], "agreement": {"margin": 1.0, "all methods": {"on_each_member's_sign": {"agree": 3, "disagree": 0}, "on_each_pair's_order": {"agree": 2, "disagree": 0, "too_close_to_tell": 1}}, "DD-PBE0 against HSE06": {"on_each_member's_sign": {"agree": 3, "disagree": 0}, "on_each_pair's_order": {"agree": 2, "disagree": 0, "too_close_to_tell": 1}, "mean_difference": -0.293, "mean_absolute_difference_as_percent_of_the_mean_size": 7.2, "mean_absolute_difference_in_changes_between_members_as_percent_of_their_mean_size": 5.3}, "r²SCAN against HSE06": {"on_each_member's_sign": {"agree": 3, "disagree": 0}, "on_each_pair's_order": {"agree": 2, "disagree": 0, "too_close_to_tell": 1}, "mean_difference": 1.89, "mean_absolute_difference_as_percent_of_the_mean_size": 46.6, "mean_absolute_difference_in_changes_between_members_as_percent_of_their_mean_size": 63.6}, "PBEsol against HSE06": {"on_each_member's_sign": {"agree": 3, "disagree": 0}, "on_each_pair's_order": {"agree": 2, "disagree": 0, "too_close_to_tell": 1}, "mean_difference": -0.613, "mean_absolute_difference_as_percent_of_the_mean_size": 15.1, "mean_absolute_difference_in_changes_between_members_as_percent_of_their_mean_size": 21.9}}}]}